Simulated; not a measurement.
{"material": "Pm-3m SrZrO₃(110) on P-4m2 AlInAs₂(100) [zincblende (110)]", "family": "junctions of semiconductors and insulators", "design": {"substrate": "AlInAs2", "film": "SrZrO3 Pm-3m", "fit": 1}, "method": "One abrupt interface between two stoichiometric slabs in vacuum, at 0 K, with the film strained to the substrate. Indices are on the axes of each space group's standard setting. Each crystal was relaxed beforehand in r²SCAN+rVV10 in VASP. The learned potential PET-MAD ranked its faces and endings, and with D3 chose the arrangement, and but for magnetic metals and some other magnets set the film's thinning and inner displacements and each slab's far face, which DFT holds as they are. r²SCAN+rVV10 in our DFT code (PAW, 480 eV, dipole correction) relaxed up to 6 Å on each side of the interface, and the same atoms of each slab alone, for up to three pairs of endings. The values are those of the pair with the highest work of separation less the cost of its two cuts, which is the potential's less what the bare slabs gain in DFT. Band edges are those of the unstrained bulk crystals in HSE06, plus any spin–orbit shift from r²SCAN in VASP, lined up by the atoms' potentials in each slab's middle, and followed to the interface along any field there.", "check_against_measurements": {"summary": "The valence offsets were compared with published measurements on 103 pairs, whatever face was measured, and the conduction offsets on 40, many of them derived from measured gaps. They were 0.91 and 0.93 eV off (root mean square). Half of the valence offsets were within 0.38 eV, but 19 missed by over 1 eV, and the worst by 3.9 eV. Sorted afterwards, those with a face that is said to be made neutral by a partly filled plane, or with a warning of a field, did no better than predicting no change, and those with a gap of over 6 eV were about 1.2 eV off. The work and the dipole are unchecked. About a fifth of the library was added after this comparison: most of its magnets, ordered alloys and semimetals, every crystal of over 24 atoms, and those with Pr, Nd or a noble gas.", "properties": {"valence offset": {"bar": "missed, with a mean error in a change of 0.92 eV, against a bar of 0.35 and 1.76 for predicting no change", "least_change_taken_as_resolved": "0.95 eV"}, "conduction offset": {"bar": "missed, with a mean error in a change of 0.70 eV, against a bar of 0.35 and 1.42 for predicting no change", "least_change_taken_as_resolved": "0.95 eV"}}}, "warnings": ["Under this face, AlInAs₂'s ordered cell has planes with unlike shares of In and Al, where a random alloy's are alike. So its bare levels and the values belong to this ordering and ending, and needn't be the alloy's.", "AlInAs₂ is a small ordered cell, which stands for a crystal whose mixed atoms are usually disordered. Its gap and band edges may differ from a random one's by a few tenths of an eV.", "Nothing tests how far the two crystals would react in time, or whether this interface could be grown. Other faces, endings or oxygen contents can give very different values."], "caution": "Some of these results are doubtful; see the notes after them.", "substrate": {"formula": "AlInAs2", "space_group": "P-4m2", "lattice_lengths_A": [4.14, 4.14, 5.898], "face": "(100)", "cells_in_the_ending": 1, "outer_planes_before_relaxing": "AlAs, InAs at 2.1 Å", "on_the_relaxed_bare_face": "each element's outermost atom lies at a depth of 0.0 Å for As, 0.8 Å for Al and 2.2 Å for In", "hse06_gap_eV": 1.4, "r2scan_rvv10_gap_without_spin_orbit_coupling_eV": 1.22, "spin_orbit_coupling_included": true, "bare_ionisation_energy_eV": 5.45, "bare_electron_affinity_eV": 4.05}, "film": {"formula": "SrZrO3", "space_group": "Pm-3m", "lattice_lengths_A": [4.14, 4.14, 4.14], "face": "(110)", "cells_in_the_ending": 1, "outer_planes_before_relaxing": "O, SrZrO at 1.5 Å, O₂ at 2.9 Å (the cut goes through a plane of O₂, and leaves it partly filled, with O)", "on_the_relaxed_bare_face": "each element's outermost atom lies at a depth of 0.0 Å for O, 0.8 Å for Sr and 0.9 Å for Zr", "note": "The lattice lengths are the unstrained crystal's, and the bare levels the strained film's.", "hse06_gap_eV": 4.85, "r2scan_rvv10_gap_without_spin_orbit_coupling_eV": 3.9, "spin_orbit_coupling_included": true, "bare_ionisation_energy_eV": 7.02, "bare_electron_affinity_eV": 2.17}, "fit": "1 cell of SrZrO₃(110) on 1 of AlInAs₂(100), with [001] along [010], in 24.4 Å² and 59 atoms; the film is strained by +0.7% and +0.0% in the plane and −0.2% along its normal", "values": {"valence_offset_eV": -3.38, "conduction_offset_eV": 0.07, "work_of_separation_J_per_m2": 1.91, "shortest_distance_across_A": 1.78, "interface_dipole_eV": -1.81, "alignment": "between types I and II, as the two conduction edges are nearly level"}, "standard_errors": {}, "definitions": {"valence_offset_eV": "The film's valence edge less the substrate's.", "conduction_offset_eV": "The film's conduction edge less the substrate's.", "work_of_separation_J_per_m2": "The energy to part the interface into two relaxed slabs, with the film still strained.", "shortest_distance_across_A": "The shortest distance between an atom of the substrate and one of the film.", "interface_dipole_eV": "How far joining raises the film's levels against the substrate's, from where a common vacuum level puts them."}, "search": ["the learned potential PET-MAD, with D3's dispersion, relaxed 32 placings of 2 pairs of endings, and has a work of separation of 1.90 J/m² for this one", "AlInAs₂ ends, before relaxing and in one cell of its face, in AlAs, InAs at 2.1 Å", "SrZrO₃ ends, before relaxing and in one cell of its face, in O, SrZrO at 1.5 Å, O₂ at 2.9 Å (the cut goes through a plane of O₂, and leaves it partly filled, with O)", "AlInAs₂'s indices are on its ordered cell's axes, and its (100) is the (110) face of its parent zincblende"], "other_endings": ["in the same DFT with AlInAs₂ ending in InAs, AlAs at 2.1 Å, which ranks 0.63 J/m² behind: valence offset −3.11 eV, conduction offset +0.34 eV, dipole −1.43 eV and work of separation 1.28 J/m², with a bare ionisation energy of 5.33 eV for AlInAs₂ and O–In nearest across (its joined cell's furthest atom, of O, moved 0.63 Å)"], "bonding": "shortest distance across 1.78 Å (O–Al, the film's atom first); contacts within 1.17 times their covalent radii and 0.7 Å of both atoms' shortest: O–Al 4.1 per nm² at 1.78 Å, Sr–As 4.1 per nm² at 3.00 Å", "structure": {"cell_A": [[4.14, 0.0, 0.0], [0.0, 5.898, 0.0], [0.0, 0.0, 57.6]], "symbols": "In As Al As In As Al As In As Al As In As Al As In As Al As In As Al As O Sr Zr O O O Sr Zr O O O Sr Zr O O O Sr Zr O O O Sr Zr O O O Sr Zr O O O Sr Zr O O", "substrate_atoms": 24, "positions_from_the_learned_potential_A": [[4.14, 5.46, 7.56], [2.07, 4.08, 6.9], [2.07, 2.95, 9.08], [0.0, 1.6, 9.15], [0.0, 5.88, 11.24], [2.07, 4.27, 11.21], [2.07, 2.95, 13.29], [0.0, 1.6, 13.29], [0.0, 0.0, 15.36], [2.07, 4.3, 15.36], [2.07, 2.95, 17.43], [0.0, 1.6, 17.43], [0.0, 0.0, 19.5], [2.07, 4.3, 19.5], [2.07, 2.95, 21.57], [0.0, 1.6, 21.57], [0.0, 0.0, 23.64], [2.07, 4.3, 23.64], [2.07, 2.94, 25.69], [4.14, 1.59, 25.72], [4.14, 0.0, 27.81], [2.07, 4.3, 27.72], [2.07, 2.94, 29.76], [4.14, 1.47, 29.97], [2.09, 3.7, 50.7], [0.01, 2.53, 49.84], [2.09, 5.39, 49.78], [0.02, 5.85, 49.98], [2.08, 1.49, 48.63], [2.09, 4.51, 48.03], [0.02, 5.44, 46.75], [2.08, 2.62, 46.95], [0.02, 2.75, 46.91], [2.08, 4.13, 45.44], [2.08, 1.18, 45.44], [0.01, 2.65, 43.98], [2.08, 5.6, 43.98], [0.01, 5.6, 43.98], [2.08, 1.18, 42.52], [2.08, 4.13, 42.52], [0.01, 5.6, 41.06], [2.08, 2.65, 41.06], [0.01, 2.65, 41.06], [2.08, 4.13, 39.6], [2.08, 1.18, 39.6], [0.01, 2.65, 38.14], [2.08, 5.6, 38.14], [0.01, 5.6, 38.14], [2.08, 1.18, 36.68], [2.08, 4.13, 36.68], [0.02, 5.48, 35.32], [2.08, 2.66, 35.23], [0.02, 2.69, 35.24], [2.09, 4.42, 34.02], [2.08, 1.58, 33.44], [0.01, 2.96, 32.56], [2.09, 5.66, 32.4], [0.02, 5.53, 32.78], [2.08, 3.98, 31.2]], "relaxed_positions_A": [[4.14, 5.46, 7.56], [2.07, 4.08, 6.9], [2.07, 2.95, 9.08], [0.0, 1.6, 9.15], [0.0, 5.88, 11.24], [2.07, 4.27, 11.21], [2.07, 2.95, 13.29], [0.0, 1.6, 13.29], [0.0, 0.0, 15.36], [2.07, 4.3, 15.36], [2.07, 2.95, 17.43], [0.0, 1.6, 17.43], [0.0, 0.0, 19.5], [2.07, 4.3, 19.5], [2.07, 2.95, 21.57], [0.0, 1.6, 21.57], [0.0, 0.0, 23.64], [2.07, 4.3, 23.64], [2.07, 2.94, 25.69], [4.14, 1.58, 25.73], [4.14, -0.0, 27.82], [2.07, 4.3, 27.74], [2.08, 2.94, 29.78], [4.14, 1.46, 30.0], [2.09, 3.72, 50.72], [0.01, 2.55, 49.86], [2.08, 5.41, 49.8], [0.01, 5.87, 49.99], [2.08, 1.51, 48.65], [2.09, 4.53, 48.04], [0.01, 5.46, 46.77], [2.08, 2.64, 46.97], [0.01, 2.77, 46.93], [2.08, 4.15, 45.46], [2.08, 1.2, 45.46], [0.01, 2.67, 44.0], [2.08, 5.62, 44.0], [0.01, 5.62, 44.0], [2.08, 1.2, 42.54], [2.08, 4.15, 42.54], [0.01, 5.62, 41.08], [2.08, 2.67, 41.08], [0.01, 2.67, 41.08], [2.08, 4.15, 39.62], [2.08, 1.2, 39.62], [0.01, 2.67, 38.16], [2.08, 5.62, 38.16], [0.01, 5.62, 38.16], [2.08, 1.2, 36.7], [2.08, 4.15, 36.7], [0.01, 5.51, 35.31], [2.08, 2.68, 35.24], [0.01, 2.69, 35.28], [2.08, 4.43, 34.03], [2.08, 1.59, 33.45], [0.01, 2.98, 32.58], [2.08, 5.67, 32.39], [0.01, 5.54, 32.79], [2.08, 3.99, 31.22]], "largest_force_eV_per_A": 0.055}, "notes_on_the_results": {"warnings": ["SrZrO₃'s bare levels, and so the dipole, are those of its partly filled plane, and may be far from a real surface's. So may the line-up, where the crystals hardly bond."]}, "run_times": ["structure search with the learned potential PET-MAD and D3 (59 atoms): 109 s on 16 vCPUs (Intel Xeon).", "r²SCAN+rVV10 potentials and edges of a bulk crystal in our DFT code, 2 runs (4 to 5 atoms): 4 s each on 16 vCPUs (AMD EPYC).", "HSE06 band edges of a bulk crystal in our DFT code, 2 runs (4 to 5 atoms): 7 s each on 16 vCPUs (AMD EPYC).", "r²SCAN+rVV10 relaxation of a slab in our DFT code, 5 runs (24 to 59 atoms): 31 to 195 s each on 16 vCPUs (AMD EPYC).", "r²SCAN+rVV10 single point of a slab in our DFT code, 5 runs (24 to 59 atoms): 20 to 230 s each on 16 vCPUs (AMD EPYC, Intel Xeon)."]}